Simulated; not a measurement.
{"series": "Diffusion of Zn along the Σ7 (321)[-111] symmetric tilt boundary of metals", "what_changes": "the host", "about": "These values are gathered from the members' own records, and the series may have further members that aren't given here. A pair of members is compared in the methods that have both. The methods disagree on it if two put it in opposite orders, each by more than any stated margin, and it's otherwise too close to tell if one is within that margin. Signs are counted likewise. A percentage is null where the mean size is within the margin. Agreement between methods doesn't show that they're right.", "quantities": [{"quantity": "activation energy in the easiest direction, in eV", "methods_and_checks": ["r²SCAN forms and saddles in the DFT code, from a learned potential's search, with the other methods as single points on those structures, scaled to their own lattices. They're at 0 K, with one defect in a small periodic cell. Each activation energy counts from the lowest state in its own cell, so a boundary that binds the mover can have a higher one than the crystal and still carry more. H, B, C, N and O were made to travel only as interstitials. This sort missed its lab check, of activation energies in metals. Differences between guests in one metal were off by 0.41 eV, or 148% of their measured size. Differences between metals' self-diffusion were off by 0.50 eV, or 54% of their measured size. Most guests' measurements are of the triple product, which includes segregation, and were compared with the route's top over the guest in the perfect crystal. The median of three of our higher-energy boundaries stood for a polycrystal. Each was taken in its easiest direction, though a real polycrystal needs the harder ones too."], "members": [{"member": "Al (fcc)", "r²SCAN": 1.0, "PBEsol": 0.99, "RPBE": 0.78}, {"member": "Cu (fcc)", "r²SCAN": 1.08, "PBEsol": 1.11, "RPBE": 0.93}, {"member": "Mo (bcc)", "r²SCAN": 1.54, "PBEsol": 1.53, "RPBE": 1.44}, {"member": "Rh (fcc)", "r²SCAN": 1.84, "PBEsol": 2.03, "RPBE": 1.66}, {"member": "Ir (fcc)", "r²SCAN": 2.53, "PBEsol": 2.6, "RPBE": 2.27}], "agreement": {"margin": 0.05, "all methods": {"on_each_member's_sign": {"agree": 5, "disagree": 0}, "on_each_pair's_order": {"agree": 10, "disagree": 0}}, "PBEsol against r²SCAN": {"on_each_member's_sign": {"agree": 5, "disagree": 0}, "on_each_pair's_order": {"agree": 10, "disagree": 0}, "mean_difference": 0.054, "mean_absolute_difference_as_percent_of_the_mean_size": 3.9, "mean_absolute_difference_in_changes_between_members_as_percent_of_their_mean_size": 12.6}, "RPBE against r²SCAN": {"on_each_member's_sign": {"agree": 5, "disagree": 0}, "on_each_pair's_order": {"agree": 10, "disagree": 0}, "mean_difference": -0.182, "mean_absolute_difference_as_percent_of_the_mean_size": 11.4, "mean_absolute_difference_in_changes_between_members_as_percent_of_their_mean_size": 10.2}}}, {"quantity": "segregation energy of the lowest state, in eV (negative where it's bound)", "methods_and_checks": ["r²SCAN forms and saddles in the DFT code, from a learned potential's search, with the other methods as single points on those structures, scaled to their own lattices. They're at 0 K, with one defect in a small periodic cell. Each activation energy counts from the lowest state in its own cell, so a boundary that binds the mover can have a higher one than the crystal and still carry more. H, B, C, N and O were made to travel only as interstitials. This sort missed its lab check, of activation energies in metals. Differences between guests in one metal were off by 0.41 eV, or 148% of their measured size. Differences between metals' self-diffusion were off by 0.50 eV, or 54% of their measured size. Most guests' measurements are of the triple product, which includes segregation, and were compared with the route's top over the guest in the perfect crystal. The median of three of our higher-energy boundaries stood for a polycrystal. Each was taken in its easiest direction, though a real polycrystal needs the harder ones too."], "members": [{"member": "Al (fcc)", "r²SCAN": -0.27, "PBEsol": -0.23, "RPBE": -0.18}, {"member": "Cu (fcc)", "r²SCAN": -0.13, "PBEsol": -0.15, "RPBE": -0.13}, {"member": "Mo (bcc)", "r²SCAN": -0.69, "PBEsol": -0.63, "RPBE": -0.56}, {"member": "Rh (fcc)", "r²SCAN": -0.14, "PBEsol": -0.22, "RPBE": -0.14}, {"member": "Ir (fcc)", "r²SCAN": -0.13, "PBEsol": -0.2, "RPBE": -0.17}], "agreement": {"margin": 0.05, "all methods": {"on_each_member's_sign": {"agree": 5, "disagree": 0}, "on_each_pair's_order": {"agree": 4, "disagree": 0, "too_close_to_tell": 6}}, "PBEsol against r²SCAN": {"on_each_member's_sign": {"agree": 5, "disagree": 0}, "on_each_pair's_order": {"agree": 5, "disagree": 0, "too_close_to_tell": 5}, "mean_difference": -0.014, "mean_absolute_difference_as_percent_of_the_mean_size": 19.9, "mean_absolute_difference_in_changes_between_members_as_percent_of_their_mean_size": 31.0}, "RPBE against r²SCAN": {"on_each_member's_sign": {"agree": 5, "disagree": 0}, "on_each_pair's_order": {"agree": 4, "disagree": 0, "too_close_to_tell": 6}, "mean_difference": 0.036, "mean_absolute_difference_as_percent_of_the_mean_size": 19.1, "mean_absolute_difference_in_changes_between_members_as_percent_of_their_mean_size": 34.1}}}, {"quantity": "activation energy in the easiest direction less the perfect crystal's, in eV", "methods_and_checks": ["r²SCAN forms and saddles in the DFT code, from a learned potential's search, with the other methods as single points on those structures, scaled to their own lattices. They're at 0 K, with one defect in a small periodic cell. Each activation energy counts from the lowest state in its own cell, so a boundary that binds the mover can have a higher one than the crystal and still carry more. H, B, C, N and O were made to travel only as interstitials. This sort missed its lab check, of activation energies in metals. Differences between guests in one metal were off by 0.41 eV, or 148% of their measured size. Differences between metals' self-diffusion were off by 0.50 eV, or 54% of their measured size. Most guests' measurements are of the triple product, which includes segregation, and were compared with the route's top over the guest in the perfect crystal. The median of three of our higher-energy boundaries stood for a polycrystal. Each was taken in its easiest direction, though a real polycrystal needs the harder ones too."], "members": [{"member": "Al (fcc)", "r²SCAN": -0.41, "PBEsol": -0.3, "RPBE": -0.39}, {"member": "Cu (fcc)", "r²SCAN": -0.83, "PBEsol": -0.9, "RPBE": -0.71}, {"member": "Mo (bcc)", "r²SCAN": -2.81, "PBEsol": -2.65, "RPBE": -2.47}, {"member": "Rh (fcc)", "r²SCAN": -1.65, "PBEsol": -1.79, "RPBE": -1.58}, {"member": "Ir (fcc)", "r²SCAN": -1.58, "PBEsol": -1.83, "RPBE": -1.61}], "agreement": {"margin": 0.05, "all methods": {"on_each_member's_sign": {"agree": 5, "disagree": 0}, "on_each_pair's_order": {"agree": 9, "disagree": 0, "too_close_to_tell": 1}}, "PBEsol against r²SCAN": {"on_each_member's_sign": {"agree": 5, "disagree": 0}, "on_each_pair's_order": {"agree": 9, "disagree": 0, "too_close_to_tell": 1}, "mean_difference": -0.038, "mean_absolute_difference_as_percent_of_the_mean_size": 10.0, "mean_absolute_difference_in_changes_between_members_as_percent_of_their_mean_size": 19.0}, "RPBE against r²SCAN": {"on_each_member's_sign": {"agree": 5, "disagree": 0}, "on_each_pair's_order": {"agree": 9, "disagree": 0, "too_close_to_tell": 1}, "mean_difference": 0.104, "mean_absolute_difference_as_percent_of_the_mean_size": 8.0, "mean_absolute_difference_in_changes_between_members_as_percent_of_their_mean_size": 14.9}}}, {"quantity": "activation energy of that mover's dilute flux in the easiest direction less the perfect crystal's, in eV (with the segregation energy counted)", "methods_and_checks": ["r²SCAN forms and saddles in the DFT code, from a learned potential's search, with the other methods as single points on those structures, scaled to their own lattices. They're at 0 K, with one defect in a small periodic cell. Each activation energy counts from the lowest state in its own cell, so a boundary that binds the mover can have a higher one than the crystal and still carry more. H, B, C, N and O were made to travel only as interstitials. This sort missed its lab check, of activation energies in metals. Differences between guests in one metal were off by 0.41 eV, or 148% of their measured size. Differences between metals' self-diffusion were off by 0.50 eV, or 54% of their measured size. Most guests' measurements are of the triple product, which includes segregation, and were compared with the route's top over the guest in the perfect crystal. The median of three of our higher-energy boundaries stood for a polycrystal. Each was taken in its easiest direction, though a real polycrystal needs the harder ones too."], "members": [{"member": "Al (fcc)", "r²SCAN": -0.67, "PBEsol": -0.52, "RPBE": -0.57}, {"member": "Cu (fcc)", "r²SCAN": -0.96, "PBEsol": -1.05, "RPBE": -0.84}, {"member": "Mo (bcc)", "r²SCAN": -3.5, "PBEsol": -3.28, "RPBE": -3.03}, {"member": "Rh (fcc)", "r²SCAN": -1.78, "PBEsol": -2.0, "RPBE": -1.72}, {"member": "Ir (fcc)", "r²SCAN": -1.71, "PBEsol": -2.03, "RPBE": -1.77}], "agreement": {"margin": 0.05, "all methods": {"on_each_member's_sign": {"agree": 5, "disagree": 0}, "on_each_pair's_order": {"agree": 9, "disagree": 0, "too_close_to_tell": 1}}, "PBEsol against r²SCAN": {"on_each_member's_sign": {"agree": 5, "disagree": 0}, "on_each_pair's_order": {"agree": 9, "disagree": 0, "too_close_to_tell": 1}, "mean_difference": -0.052, "mean_absolute_difference_as_percent_of_the_mean_size": 11.6, "mean_absolute_difference_in_changes_between_members_as_percent_of_their_mean_size": 22.4}, "RPBE against r²SCAN": {"on_each_member's_sign": {"agree": 5, "disagree": 0}, "on_each_pair's_order": {"agree": 9, "disagree": 0, "too_close_to_tell": 1}, "mean_difference": 0.138, "mean_absolute_difference_as_percent_of_the_mean_size": 9.4, "mean_absolute_difference_in_changes_between_members_as_percent_of_their_mean_size": 17.3}}}]}